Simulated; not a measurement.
{"material": "I-42d ZnGeAs₂(110) on P-4m2 AlInP₂(100) [zincblende (110)]", "family": "junctions of semiconductors and insulators", "design": {"substrate": "AlInP2", "film": "ZnGeAs2", "fit": 1}, "method": "One abrupt interface between two stoichiometric slabs in vacuum, at 0 K, with the film strained to the substrate. Indices are on the axes of each space group's standard setting. Each crystal was relaxed beforehand in r²SCAN+rVV10 in VASP. The learned potential PET-MAD ranked its faces and endings, and with D3 chose the arrangement, and but for magnetic metals and some other magnets set the film's thinning and inner displacements and each slab's far face, which DFT holds as they are. r²SCAN+rVV10 in our DFT code (PAW, 480 eV, dipole correction) relaxed up to 6 Å on each side of the interface, and the same atoms of each slab alone, for up to three pairs of endings. The values are those of the pair with the highest work of separation less the cost of its two cuts, which is the potential's less what the bare slabs gain in DFT. Band edges are those of the unstrained bulk crystals in HSE06, plus any spin–orbit shift from r²SCAN in VASP, lined up by the atoms' potentials in each slab's middle, and followed to the interface along any field there.", "check_against_measurements": {"summary": "The valence offsets were compared with published measurements on 103 pairs, whatever face was measured, and the conduction offsets on 40, many of them derived from measured gaps. They were 0.91 and 0.93 eV off (root mean square). Half of the valence offsets were within 0.38 eV, but 19 missed by over 1 eV, and the worst by 3.9 eV. Sorted afterwards, those with a face that is said to be made neutral by a partly filled plane, or with a warning of a field, did no better than predicting no change, and those with a gap of over 6 eV were about 1.2 eV off. The work and the dipole are unchecked. About a fifth of the library was added after this comparison: most of its magnets, ordered alloys and semimetals, every crystal of over 24 atoms, and those with Pr, Nd or a noble gas.", "properties": {"valence offset": {"bar": "missed, with a mean error in a change of 0.92 eV, against a bar of 0.35 and 1.76 for predicting no change", "least_change_taken_as_resolved": "0.95 eV"}, "conduction offset": {"bar": "missed, with a mean error in a change of 0.70 eV, against a bar of 0.35 and 1.42 for predicting no change", "least_change_taken_as_resolved": "0.95 eV"}}}, "known_limit": "Our DFT code often warns that a k-mesh, which is shifted off Γ, lacks the crystal's symmetry. For 107 bulk crystals with that warning, the HSE06 gaps were within 0.1 eV of VASP's. Its effect on the slabs is untested.", "warnings": ["Under this face, AlInP₂'s ordered cell has planes with unlike shares of In and Al, where a random alloy's are alike. So its bare levels and the values belong to this ordering and ending, and needn't be the alloy's.", "AlInP₂ is a small ordered cell, which stands for a crystal whose mixed atoms are usually disordered. Its gap and band edges may differ from a random one's by a few tenths of an eV.", "Nothing tests how far the two crystals would react in time, or whether this interface could be grown. Other faces, endings or oxygen contents can give very different values."], "substrate": {"formula": "AlInP2", "space_group": "P-4m2", "lattice_lengths_A": [4.0, 4.0, 5.688], "face": "(100)", "cells_in_the_ending": 1, "outer_planes_before_relaxing": "AlP, InP at 2.0 Å", "on_the_relaxed_bare_face": "each element's outermost atom lies at a depth of 0.0 Å for P, 0.7 Å for Al and 2.1 Å for In", "hse06_gap_eV": 2.19, "r2scan_rvv10_gap_without_spin_orbit_coupling_eV": 1.84, "spin_orbit_coupling_included": true, "bare_ionisation_energy_eV": 5.94, "bare_electron_affinity_eV": 3.76}, "film": {"formula": "ZnGeAs2", "space_group": "I-42d", "lattice_lengths_A": [5.655, 5.655, 11.166], "face": "(110)", "cells_in_the_ending": 1, "outer_planes_before_relaxing": "ZnGeAs₂, ZnGeAs₂ at 2.0 Å", "on_the_relaxed_bare_face": "each element's outermost atom lies at a depth of 0.0 Å for As, 0.8 Å for Zn and 0.8 Å for Ge", "note": "The lattice lengths are the unstrained crystal's, and the bare levels the strained film's.", "hse06_gap_eV": 1.02, "r2scan_rvv10_gap_without_spin_orbit_coupling_eV": 0.65, "spin_orbit_coupling_included": true, "bare_ionisation_energy_eV": 5.17, "bare_electron_affinity_eV": 4.15}, "fit": "1 cell of ZnGeAs₂(110) on 2 of AlInP₂(100), with [1-1-1] along [011], in 45.5 Å² and 88 atoms; the film is strained by +1.9% and +0.0% in the plane and −0.7% along its normal", "values": {"valence_offset_eV": 0.8, "conduction_offset_eV": -0.37, "work_of_separation_J_per_m2": 1.89, "shortest_distance_across_A": 2.33, "interface_dipole_eV": 0.02, "alignment": "straddling (type I), with the lower conduction edge in ZnGeAs₂ and the higher valence edge in ZnGeAs₂"}, "standard_errors": {}, "definitions": {"valence_offset_eV": "The film's valence edge less the substrate's.", "conduction_offset_eV": "The film's conduction edge less the substrate's.", "work_of_separation_J_per_m2": "The energy to part the interface into two relaxed slabs, with the film still strained.", "shortest_distance_across_A": "The shortest distance between an atom of the substrate and one of the film.", "interface_dipole_eV": "How far joining raises the film's levels against the substrate's, from where a common vacuum level puts them."}, "search": ["the learned potential PET-MAD, with D3's dispersion, relaxed 32 placings of 2 pairs of endings, and has a work of separation of 1.89 J/m² for this one", "AlInP₂ ends, before relaxing and in one cell of its face, in AlP, InP at 2.0 Å", "ZnGeAs₂ ends, before relaxing and in one cell of its face, in ZnGeAs₂, ZnGeAs₂ at 2.0 Å", "AlInP₂'s indices are on its ordered cell's axes, and its (100) is the (110) face of its parent zincblende"], "other_endings": ["in the same DFT with AlInP₂ ending in InP, AlP at 2.0 Å, which ranks 0.20 J/m² behind: valence offset +0.76 eV, conduction offset −0.41 eV, dipole +0.15 eV and work of separation 1.69 J/m², with a bare ionisation energy of 5.78 eV for AlInP₂ and Zn–P nearest across (its joined cell's furthest atom, of As, moved 0.09 Å)"], "bonding": "shortest distance across 2.33 Å (Zn–P, the film's atom first); contacts within 1.17 times their covalent radii and 0.7 Å of both atoms' shortest: Zn–P 2.2 per nm² at 2.33 Å, Ge–P 2.2 per nm² at 2.36 Å, As–Al 4.4 per nm² at 2.44–2.50 Å", "structure": {"cell_A": [[4.0, 5.688, 0.0], [-4.0, 5.688, 0.0], [0.0, 0.0, 56.0]], "symbols": "In P Al P In P Al P In P Al P In P Al P In P Al P In P Al P In P Al P In P Al P In P Al P In P Al P As Zn Ge As As Zn Ge As As Zn Ge As As Zn Ge As As Zn Ge As As Zn Ge As As Zn Ge As As Zn Ge As As Zn Ge As As Zn Ge As As Zn Ge As As Zn Ge As", "substrate_atoms": 40, "positions_from_the_learned_potential_A": [[-0.01, 10.95, 7.47], [1.99, 3.94, 6.89], [-2.0, 8.51, 8.98], [-0.0, 1.53, 9.03], [0.0, 11.36, 11.07], [2.0, 4.11, 11.02], [2.0, 2.84, 13.04], [0.0, 1.55, 13.04], [0.0, 0.0, 15.04], [2.0, 4.14, 15.04], [2.0, 2.84, 17.04], [0.0, 1.55, 17.04], [0.0, 0.0, 19.04], [2.0, 4.14, 19.04], [2.0, 2.84, 21.02], [-0.0, 1.55, 21.04], [-0.0, 0.03, 23.07], [2.01, 4.14, 23.02], [1.94, 2.85, 25.0], [-0.02, 1.54, 25.09], [-0.01, 5.27, 7.47], [-2.0, 3.94, 6.89], [2.0, 8.51, 8.98], [-0.0, 7.22, 9.03], [0.0, 5.67, 11.07], [-2.0, 4.11, 11.02], [2.0, 8.53, 13.04], [0.0, 7.24, 13.04], [-0.0, 5.69, 15.04], [-2.0, 4.14, 15.04], [2.0, 8.53, 17.04], [0.0, 7.24, 17.04], [-0.0, 5.69, 19.04], [-2.0, 4.14, 19.04], [2.0, 8.52, 21.01], [-0.0, 7.23, 21.06], [-0.01, 5.68, 23.07], [-2.03, 4.14, 22.99], [-1.95, 2.88, 24.99], [-0.0, 7.25, 25.11], [0.01, 7.09, 49.11], [-1.95, 8.27, 48.35], [1.88, 8.23, 48.31], [-0.07, 1.39, 48.88], [-1.97, 4.41, 46.8], [-0.0, 5.9, 46.92], [-0.0, 0.1, 46.81], [1.96, 4.41, 46.78], [-0.03, 1.53, 44.8], [-2.01, 2.97, 44.79], [1.96, 2.97, 44.8], [-0.03, 7.24, 44.83], [1.98, 4.4, 42.82], [-0.02, 0.13, 42.82], [-0.02, 5.82, 42.82], [-2.02, 4.4, 42.82], [-0.03, 7.25, 40.84], [1.97, 2.98, 40.83], [-2.02, 2.97, 40.84], [-0.02, 1.55, 40.83], [-2.02, 4.4, 38.85], [-0.02, 5.82, 38.85], [-0.02, 0.13, 38.85], [1.97, 4.4, 38.85], [-0.03, 1.56, 36.87], [-2.03, 2.98, 36.86], [1.98, 2.97, 36.87], [-0.02, 7.24, 36.86], [1.98, 4.4, 34.88], [-0.02, 0.13, 34.88], [-0.02, 5.82, 34.88], [-2.02, 4.4, 34.88], [-0.03, 7.25, 32.89], [1.97, 2.98, 32.89], [-2.02, 2.97, 32.89], [-0.02, 1.55, 32.89], [-2.02, 4.4, 30.91], [-0.03, 5.82, 30.91], [-0.02, 0.13, 30.91], [1.97, 4.4, 30.9], [-0.03, 1.56, 28.94], [-2.01, 3.0, 28.91], [1.98, 2.95, 28.93], [0.0, 7.24, 28.94], [2.01, 4.42, 26.94], [0.05, 0.15, 26.96], [-0.08, 5.79, 26.97], [-2.03, 4.37, 26.92]], "relaxed_positions_A": [[-0.01, 10.95, 7.47], [1.99, 3.94, 6.89], [-2.0, 8.51, 8.98], [-0.0, 1.53, 9.03], [0.0, 11.36, 11.07], [2.0, 4.11, 11.02], [2.0, 2.84, 13.04], [0.0, 1.55, 13.04], [0.0, 0.0, 15.04], [2.0, 4.14, 15.04], [2.0, 2.84, 17.04], [0.0, 1.55, 17.04], [0.0, 0.0, 19.04], [2.0, 4.14, 19.04], [2.0, 2.84, 21.03], [-0.0, 1.55, 21.04], [-0.0, 0.03, 23.07], [2.01, 4.14, 23.02], [1.94, 2.84, 25.0], [-0.02, 1.54, 25.09], [-0.01, 5.27, 7.47], [-2.0, 3.94, 6.89], [2.0, 8.51, 8.98], [-0.0, 7.22, 9.03], [0.0, 5.67, 11.07], [-2.0, 4.11, 11.02], [2.0, 8.53, 13.04], [0.0, 7.24, 13.04], [0.0, 5.69, 15.04], [-2.0, 4.14, 15.04], [2.0, 8.53, 17.04], [0.0, 7.24, 17.04], [0.0, 5.69, 19.04], [-2.0, 4.14, 19.04], [2.0, 8.53, 21.02], [-0.0, 7.23, 21.06], [-0.01, 5.68, 23.07], [-2.02, 4.14, 22.99], [-1.95, 2.88, 25.0], [0.0, 7.24, 25.12], [0.02, 7.09, 49.13], [-1.94, 8.27, 48.38], [1.88, 8.23, 48.33], [-0.07, 1.39, 48.91], [-1.97, 4.41, 46.82], [0.0, 5.9, 46.94], [0.0, 0.1, 46.83], [1.96, 4.41, 46.8], [-0.02, 1.53, 44.82], [-2.01, 2.97, 44.82], [1.97, 2.97, 44.83], [-0.02, 7.24, 44.85], [1.98, 4.4, 42.85], [-0.02, 0.13, 42.85], [-0.02, 5.81, 42.84], [-2.02, 4.4, 42.84], [-0.02, 7.25, 40.86], [1.98, 2.98, 40.86], [-2.02, 2.97, 40.86], [-0.02, 1.55, 40.86], [-2.02, 4.4, 38.88], [-0.02, 5.82, 38.88], [-0.02, 0.13, 38.87], [1.98, 4.4, 38.87], [-0.02, 1.56, 36.89], [-2.02, 2.98, 36.89], [1.98, 2.97, 36.89], [-0.02, 7.24, 36.89], [1.98, 4.4, 34.9], [-0.02, 0.13, 34.9], [-0.02, 5.81, 34.9], [-2.02, 4.4, 34.9], [-0.02, 7.25, 32.92], [1.98, 2.98, 32.92], [-2.02, 2.97, 32.92], [-0.02, 1.55, 32.92], [-2.02, 4.4, 30.94], [-0.02, 5.81, 30.93], [-0.01, 0.13, 30.94], [1.99, 4.4, 30.91], [-0.03, 1.56, 28.97], [-2.01, 3.0, 28.94], [1.99, 2.95, 28.94], [0.0, 7.24, 28.94], [2.0, 4.42, 26.95], [0.05, 0.16, 26.97], [-0.07, 5.79, 26.98], [-2.02, 4.37, 26.94]], "largest_force_eV_per_A": 0.017}, "run_times": ["structure search with the learned potential PET-MAD and D3 (88 atoms): 121 s on 16 vCPUs (AMD EPYC).", "r²SCAN+rVV10 potentials and edges of a bulk crystal in our DFT code, 2 runs (4 to 8 atoms): 5 to 7 s each on 16 vCPUs (AMD EPYC, Intel Xeon).", "HSE06 band edges of a bulk crystal in our DFT code, 2 runs (4 to 8 atoms): 7 to 28 s each on 16 vCPUs (AMD EPYC, Intel Xeon).", "r²SCAN+rVV10 relaxation of a slab in our DFT code, 5 runs (40 to 88 atoms): 29 to 544 s each on 16 vCPUs (AMD EPYC, Intel Xeon).", "r²SCAN+rVV10 single point of a slab in our DFT code, 5 runs (40 to 88 atoms): 24 to 177 s each on 16 vCPUs (AMD EPYC, Intel Xeon)."]}